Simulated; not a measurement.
{"formula": "Sr6Si2NH", "space_group": "P2_1/c", "property": "band gap", "method": {"name": "HSE06, without phonons or spin–orbit coupling, but for the values that name the coupling", "program": "dft", "known_error": "In our tests on 150 semiconductors to which it gave 1 to 4 eV, HSE06 missed the measured gap by 0.3 eV on average, and was up to about 1 eV too narrow in ionic ones."}, "structure": {"cell": {"a": 7.201, "b": 7.341, "c": 12.509, "beta": 125.03}, "sites": [["Sr", "4e", 0.1656, 0.016, 0.2406], ["Sr", "4e", 0.2366, 0.7183, 0.0391], ["Sr", "4e", 0.3213, 0.199, 0.0397], ["Si", "4e", 0.2607, 0.0437, 0.7496], ["N", "2a", 0, 0, 0], ["H", "2d", 0.5, 0, 0.5]], "relaxed_in": "r²SCAN+rVV10", "starting_structure": "a guess, made by putting other elements into another crystal's structure, and relaxing or resizing it with learned potentials"}, "values": {"band_gap_eV": 1.27, "gap_type": "direct", "valence_top_at": "Γ", "conduction_bottom_at": "Γ", "least_direct_gap_eV": 1.27, "band_gap_with_spin_orbit_eV": 1.27}, "ground_state": {"method": "r²SCAN+rVV10", "program": "dft", "energy_above_hull_meV_per_atom": 0, "band_gap_eV": 1.02, "magnetic_order": "none"}, "notes_on_the_results": {"notes": ["Spin–orbit coupling doesn't change the gap in r²SCAN on this structure, and so is taken not to change HSE06's."]}, "run_times": {"this_property": ["HSE06 single point with band energies (20 atoms, 36 k-points, bands at 6 k-points): 58 s on 32 vCPUs (Intel Xeon).", "r²SCAN single point (20 atoms, 24 k-points): 17 s on 4 vCPUs (Intel Xeon).", "r²SCAN single point (20 atoms, 72 k-points): 10 s on 16 vCPUs (Intel Xeon).", "r²SCAN single point with band energies (20 atoms, 24 k-points, bands at 53 k-points): 15 s on 16 vCPUs (Intel Xeon).", "r²SCAN single point with band energies (20 atoms, 24 k-points, bands at 5 k-points): 20 s on 4 vCPUs (Intel Xeon).", "r²SCAN+SOC single point with band energies (20 atoms, 24 k-points, with a search for the band edges over many further k-points): 33 s on 16 vCPUs (Intel Xeon).", "Together these used 49 vCPU-minutes.", "Of these, the runs added for a study of the band edges with spin–orbit coupling (methods run: r²SCAN, r²SCAN+SOC) used 18 vCPU-minutes.", "A calculation may also rest on runs that weren't added for it."]}}